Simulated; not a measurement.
{"title": "Ordered monolayers of R–NH₂ (R = dodecyl) on bare monoclinic HfO₂(-111)", "method": "Plane-wave PAW DFT in VASP 6.6.1, at 0 K with no vibrations. rev-vdW-DF2 relaxed the structures, and r²SCAN+rVV10, optB88-vdW and BEEF-vdW are single points on those. The three vdW-DFs use VASP's recommended PAW datasets at 500 eV, and r²SCAN+rVV10 harder ones at 600 eV. The single points have real-space projectors, a dipole correction and on a metal a finer mesh of k-points than the relaxations. Smearing is Gaussian, of 0.15 eV on a metal and otherwise 0.03, and energies are extrapolated to none. At each density, rigid molecules with extended chains were packed from random starts, the learned potential PET-MAD-S with D3 relaxed and varied the best of those, and DFT relaxed the lowest few. The free molecule is the lowest of up to four conformers, with its chain extended. A second search on the potential began from the lowest arrangements of the heads and their protons that it had found with ethyl tails.", "known_errors": "This kind of calculation missed our marks against measured monolayers, each of which was compared at its measured density, or else at the one with the lowest energy per molecule. For 33 layers the change of work function was off by 0.5 to 0.6 eV (69 to 87%, by the functional), mostly too negative, which is about as poor as guessing one value. Only 8 of those were measured from a clean face, and there rev-vdW-DF2 was off by 0.4 eV (56%). The tilts of 22 were off by 23° (109%), mostly too large. The thicknesses of 13 were off by 18%, and the densities of 18 by 19%, both mostly too small. The energies are unchecked. A second, harder search of 55 random layers found a packing over 0.1 eV lower for 3 of them, by up to 0.3 eV (16%). It moved their changes of work function, which depend strongly on the packing, by about 0.14 eV (12%) on average, and by up to 1.6 eV. Finer k-points moved 16 layers' energies by at most 0.02 eV (0.3% on average). The layer is a perfect crystal with at most three molecules in its cell, on a flat face. So small a cell can space the heads unevenly, which overstates a layer's crowding. A real layer has disordered chains, domains and pinholes, and may rebuild the face, as thiolates do on Cu, Ag and Au by binding adatoms. The search started from the stated form of the head, with acidic protons free to move, so another form may be lower. No barrier to forming the layer, or to its falling apart, was calculated. The energies leave out the entropy that a gas loses on binding, and any solvent, so they don't by themselves say which density forms. ", "face": {"name": "bare monoclinic HfO₂(-111)", "made": "The slab was cut from the bulk crystal, with 3 trilayers, of which the lowest is held. Its back is bare and relaxed. It keeps the lattice constants of r²SCAN+rVV10, and was relaxed again in each layer's own cell."}, "molecule": {"formula": "C₁₂H₂₇N", "smiles": "NCCCCCCCCCCCC", "R": "dodecyl"}, "equation": "R–NH₂ → RNH₂*", "notation": "* marks what is on the face, and a negative energy is downhill from the clean face and the gas. A tilt is from the face's normal, and the thickness runs from the clean face's highest atom to each molecule's highest, both other than H, and is averaged over the cell's molecules. The change of work function is that of the vacuum level over the face, against that under the slab. It leaves out band bending.", "layers": [{"molecules_per_nm²": 4.58, "area_per_molecule_Å²": 21.8, "molecules_in_the_cell": 2, "k_points": "3×3", "energy_of_the_equation_per_molecule_eV": {"rev-vdW-DF2": -1.92, "r²SCAN+rVV10": -2.09, "optB88-vdW": -2.4, "BEEF-vdW": -1.2}, "energy_per_area_in_rev-vdW-DF2_eV_per_nm²": -8.8, "change_of_work_function_eV": {"rev-vdW-DF2": -2.72, "r²SCAN+rVV10": -2.73, "optB88-vdW": -2.73, "BEEF-vdW": -2.7}, "tilt_of_each_tail_degrees": [42, 40], "thickness_Å": 12.7, "gauche_bonds_within_the_cell's_tails": 0, "each_molecule's_bonds_to_the_face_Å": ["N–Hf 2.39", "N–Hf 2.45"], "packings_relaxed_with_the_potential": 240, "DFT's_other_packings_above_it_eV_per_molecule": [0.02, 0.12]}, {"molecules_per_nm²": 2.29, "area_per_molecule_Å²": 43.7, "molecules_in_the_cell": 1, "k_points": "3×3", "energy_of_the_equation_per_molecule_eV": {"rev-vdW-DF2": -2.33, "r²SCAN+rVV10": -2.49, "optB88-vdW": -2.79, "BEEF-vdW": -1.82}, "energy_per_area_in_rev-vdW-DF2_eV_per_nm²": -5.3, "change_of_work_function_eV": {"rev-vdW-DF2": -1.7, "r²SCAN+rVV10": -1.72, "optB88-vdW": -1.71, "BEEF-vdW": -1.68}, "tilt_of_each_tail_degrees": [67], "thickness_Å": 7.2, "gauche_bonds_within_the_cell's_tails": 0, "each_molecule's_bonds_to_the_face_Å": ["N–Hf 2.36"], "packings_relaxed_with_the_potential": 240, "DFT's_other_packings_above_it_eV_per_molecule": [0.01, 0.09]}], "between_the_densities": {"molecules_per_nm²_with_the_lowest_energy_per_molecule": {"rev-vdW-DF2": 2.29, "r²SCAN+rVV10": 2.29, "optB88-vdW": 2.29, "BEEF-vdW": 2.29}, "one_density_is_within_0.05_eV_of_the_lowest_in_every_method": true, "energy_of_each_added_molecule_eV": {"from 2.29 to 4.58 per nm²": {"rev-vdW-DF2": -1.5, "r²SCAN+rVV10": -1.7, "optB88-vdW": -2.0, "BEEF-vdW": -0.6}}, "note": "An added molecule's energy is a small difference between two layers, which magnifies their errors several times."}, "structure_of_one_layer": {"molecules_per_nm²": 4.58, "cell_Å": [[6.265, 3.678, 0.0], [-5.605, 3.678, 0.0], [0.0, 0.0, 48.0]], "atoms_Å": ["O -3.95 3.17 1.00 held", "O 4.99 4.09 1.45 held", "O -1.22 4.18 1.55 held", "Hf -2.43 2.31 1.90 held", "O 2.56 4.31 1.95 held", "Hf 3.79 2.56 2.16 held", "Hf 0.65 3.77 2.45 held", "O 1.77 1.99 2.14 held", "Hf -5.03 3.99 2.42 held", "O 0.22 5.78 2.94 held", "O -0.57 2.21 3.15 held", "O -3.36 3.06 3.49 held", "O 3.72 2.87 4.13", "O 1.02 3.85 4.50", "O 0.23 0.26 4.73", "Hf -0.11 5.70 5.03", "O -1.38 4.10 5.28", "Hf -0.29 2.23 5.30", "Hf -3.34 3.51 5.51", "O -2.24 1.67 5.54", "Hf 2.75 3.77 5.73", "O 1.77 1.82 6.06", "O 1.62 5.61 6.28", "O 4.52 2.95 6.59", "O -0.30 2.54 7.34", "O -3.05 3.54 7.70", "O 2.40 3.65 7.82", "Hf 1.40 1.75 8.34", "O -5.36 3.74 8.77", "Hf 2.01 5.63 8.43", "Hf 4.47 3.20 8.54", "O 0.02 5.08 8.58", "Hf -1.21 3.49 8.92", "O -2.30 1.48 9.17", "O -2.34 5.41 9.36", "O 0.44 2.68 9.84", "N -1.96 3.16 11.16", "C -1.61 3.83 12.42", "C -2.46 5.07 12.67", "C -2.49 5.39 14.16", "C -3.30 6.63 14.53", "C -3.38 6.82 16.04", "C -4.15 8.07 16.48", "C -4.22 8.22 17.99", "C -4.98 9.46 18.45", "C -5.05 9.62 19.97", "C -5.81 10.87 20.41", "C -5.89 11.04 21.93", "C -6.64 12.31 22.35", "H -2.98 3.11 11.09", "H -1.61 2.19 11.14", "H -1.76 3.13 13.27", "H -0.53 4.06 12.40", "H -2.10 5.93 12.08", "H -3.48 4.89 12.31", "H -2.91 4.52 14.70", "H -1.46 5.50 14.55", "H -2.86 7.52 14.06", "H -4.32 6.54 14.11", "H -2.35 6.86 16.45", "H -3.84 5.93 16.50", "H -5.17 8.03 16.06", "H -3.67 8.96 16.03", "H -4.69 7.32 18.43", "H -3.19 8.24 18.41", "H -6.00 9.44 18.03", "H -4.50 10.36 18.01", "H -5.53 8.72 20.41", "H -4.03 9.64 20.38", "H -6.83 10.85 19.98", "H -5.32 11.76 19.97", "H -6.38 10.15 22.36", "H -4.87 11.06 22.35", "H -7.67 12.30 21.96", "H -6.69 12.40 23.44", "H -6.15 13.21 21.96", "N 0.96 -2.15 10.81", "C 0.20 -1.10 11.53", "C 0.36 -1.02 13.06", "C -0.38 0.22 13.59", "C -0.37 0.39 15.11", "C -1.13 1.65 15.57", "C -1.22 1.83 17.08", "C -1.99 3.10 17.48", "C -2.11 3.32 18.99", "C -2.88 4.58 19.37", "C -3.00 4.81 20.88", "C -3.76 6.09 21.23", "C -3.90 6.32 22.74", "H 0.44 -3.06 10.69", "H 1.84 -2.39 11.28", "H 0.48 -0.12 11.11", "H -0.86 -1.24 11.28", "H -0.02 -1.94 13.55", "H 1.43 -0.96 13.32", "H 0.05 1.12 13.11", "H -1.43 0.18 13.24", "H -0.81 -0.50 15.59", "H 0.67 0.44 15.47", "H -2.16 1.62 15.15", "H -0.65 2.54 15.13", "H -0.20 1.87 17.52", "H -1.71 0.95 17.54", "H -1.51 3.98 17.02", "H -3.01 3.06 17.04", "H -1.09 3.36 19.43", "H -2.60 2.44 19.45", "H -2.39 5.46 18.90", "H -3.89 4.54 18.92", "H -1.99 4.85 21.32", "H -3.50 3.94 21.34", "H -3.26 6.96 20.77", "H -4.77 6.05 20.77", "H -2.91 6.40 23.22", "H -4.45 7.25 22.96", "H -4.43 5.49 23.23"]}, "run_times": ["rev-vdW-DF2 relaxation of a molecule in VASP, with the learned potential PET-MAD-S choosing the steps, 2 runs (40 atoms): 335 to 375 s each on 32 vCPUs (AMD EPYC).", "single points of a molecule in VASP, in rev-vdW-DF2, optB88-vdW, BEEF-vdW (40 atoms): 439 s on 32 vCPUs (AMD EPYC).", "single points of a molecule in VASP, in r²SCAN+rVV10 (40 atoms): 391 s on 32 vCPUs (AMD EPYC).", "search over packings with the learned potential PET-MAD-S and D3, 6 runs (56 to 116 atoms): 230 to 726 s each on 32 vCPUs (AMD EPYC, Intel Xeon).", "rev-vdW-DF2 relaxation in VASP, with the learned potential PET-MAD-S choosing the steps, 6 runs (76 to 116 atoms): 463 to 9,345 s each on 32 vCPUs (AMD EPYC).", "rev-vdW-DF2 relaxation in VASP, with the learned potential PET-MAD-S choosing the steps, 3 runs (36 atoms): 653 to 1,447 s each on 16 vCPUs (AMD EPYC).", "single points in VASP, in rev-vdW-DF2, optB88-vdW, BEEF-vdW, 2 runs (76 to 116 atoms): 477 to 640 s each on 32 vCPUs (AMD EPYC).", "single points in VASP, in r²SCAN+rVV10, 3 runs (36 to 116 atoms): 629 to 1,103 s each on 32 vCPUs (AMD EPYC).", "single points in VASP, in rev-vdW-DF2, with spin, 2 runs (76 to 116 atoms): 886 to 977 s each on 32 vCPUs (AMD EPYC, Intel Xeon).", "single points in VASP, in rev-vdW-DF2, optB88-vdW, BEEF-vdW (36 atoms): 883 s on 16 vCPUs (Intel Xeon).", "search over packings with the learned potential PET-MAD-S and D3, 6 runs (46 to 76 atoms): 215 to 521 s each on 16 vCPUs (AMD EPYC, Intel Xeon)."]}